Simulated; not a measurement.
{"formula": "Ra2N2I", "space_group": "C2/c", "property": "band gap", "method": {"name": "HSE06, without phonons or spin–orbit coupling", "program": "dft", "known_error": "We have no test on such magnets, and in our tests on 44 magnetic insulators of 3d metals HSE06 missed the measured gap by 0.7 eV on average."}, "notes": ["Whether the gap is direct is judged in the zone of the magnetic cell, which is twice as large as the crystal's primitive cell and folds its bands.", "Spin–orbit coupling, which is left out, may narrow this gap.", "In our tests on 207 iodides, it took 0.2 eV off the gap in the median, and up to 0.5.", "HSE06 with spin–orbit coupling isn't set up here for magnets.", "The remaining notes are on the crystal's structure and ground state.", "Nearly all the compounds of Ra from which the hull is built are copies of like elements' compounds, so a missing competing phase is likelier than usual."], "caution": "The crystal's structure or ground state is in some doubt; see the notes after the results.", "values": {"band_gap_eV": 0.5, "gap_type": "indirect", "least_direct_gap_eV": 0.81, "band_gap_with_spin_orbit_eV": null, "sizes_of_the_largest_moments_within_atomic_spheres_μB": {"N": 0.13}}, "structure": {"cell": {"a": 17.251, "b": 4.534, "c": 7.51, "beta": 100.47}, "sites": [["Ra", "8f", 0.1553, 0.2057, 0.1548], ["N", "8f", 0.2288, 0.3559, 0.524], ["I", "4e", 0, 0.7089, 0.25]], "relaxed_in": "r²SCAN+rVV10", "starting_structure": "a guess, made by putting other elements into another crystal's structure, with its cell estimated from like compounds, by learned potentials and a fit to DFT's volumes"}, "ground_state": {"method": "r²SCAN+rVV10", "program": "dft", "energy_above_hull_meV_per_atom": 0, "band_gap_eV": 0.0, "band_gap_with_spin_orbit_eV": 0.0, "magnetic_order": "antiferromagnetic"}, "notes_on_the_results": {"notes": ["The structure was relaxed as a metal's, since r²SCAN+rVV10 leaves it no gap.", "The remaining notes are on the crystal's structure and ground state.", "Only some starts reach its moments, and DFT often gives such a metal moments that the real one lacks, so this one's may not be real.", "In its magnetic order, a distortion strains the crystal by up to 0.3%, which is averaged out in the structure that is given."]}, "run_times": {"this_property": ["HSE06 single point with band energies, 3 runs (20 atoms, 8 k-points, spin-polarised): from 54 s (bands at 3 k-points) to 3.1 min (bands at 15 k-points) on 32 vCPUs (Intel Xeon), summing to 5.7 min."]}}